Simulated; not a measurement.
{"material": "P-6m2 LiPd(10-11) on P6₃mc ZnO(10-10)", "family": "metals on semiconductors and insulators", "design": {"substrate": "ZnO", "film": "LiPd", "fit": 1}, "method": "One abrupt interface between two stoichiometric slabs in vacuum, at 0 K, with the film strained to the substrate. Indices are on the axes of each space group's standard setting. Each crystal was relaxed beforehand in r²SCAN+rVV10 in VASP. The learned potential PET-MAD ranked its faces and endings, and with D3 chose the arrangement, and but for magnetic metals and some other magnets set the film's thinning and inner displacements and each slab's far face, which DFT holds as they are. r²SCAN+rVV10 in our DFT code (PAW, 480 eV, dipole correction) relaxed up to 6 Å on each side of the interface, and the same atoms of each slab alone, for up to three pairs of endings. The values are those of the pair with the highest work of separation less the cost of its two cuts, which is the potential's less what the bare slabs gain in DFT. Band edges are those of the unstrained bulk crystals in HSE06, plus any spin–orbit shift from r²SCAN in VASP, lined up by the atoms' potentials in each slab's middle, and followed to the interface along any field there.", "check_against_measurements": {"summary": "The barriers were compared with published measurements on 249 pairs, whatever face was measured and with a pair's two barriers related by its measured gap, and were 0.45 eV off for electrons and 0.53 for holes (root mean square), with the largest misses on wide gaps. Their differences between two substrates under one metal beat predicting none, though for electrons only narrowly without the gaps of over 5 eV, but those between two metals on one substrate didn't: they were 0.44 eV off against 0.38, though 70% of those measured at 0.2 eV or more had the right sign. The works were compared with those of 62 pairs, mostly from liquid drops on ceramics or glass and then raised by 28% (the median by which the solid metals' calculated surface energies exceed their liquids' measured surface tensions), and were 0.76 J/m² too high on average, most of all on nitrides, SiC and diamond, and their differences were worse than predicting none (1.04 against 0.54 J/m²). The dipole is unchecked. Where two metals' barriers were calculated to differ by 0.65 eV or more, the measured difference was typically a third of that, so a ranking of metals is the calculation's, and may not hold in real contacts. The 25 electron barriers that were calculated at 0.6 eV or less, with 1.5 eV or more for holes, were 0.5 eV too low on average. About a fifth of the library was added after this comparison: most of its magnets, ordered alloys and semimetals, every crystal of over 24 atoms, and those with Pr, Nd or a noble gas. Eleven electron barriers with those metals, seven of them Cr's, were then 0.77 eV off, or 0.43 without Cr on BN, which was 2.2 eV too low. Three more were stopped unfinished.", "properties": {"electron barrier": {"bar": "missed, with an error in a change of substrate of 0.63 eV, against a bar of 0.40 and 1.31 for predicting no change", "least_change_taken_as_resolved": "0.65 eV"}, "hole barrier": {"bar": "missed, with an error in a change of substrate of 0.80 eV, against a bar of 0.40 and 1.71 for predicting no change", "least_change_taken_as_resolved": "0.8 eV"}}, "failed": {"a barrier's change between two metals on one substrate": "an error of 0.44 eV, against a bar of 0.40 and 0.38 for predicting no change", "work of separation": "an error in a change of 1.04 J/m², against a bar of 0.45 and 0.54 for predicting no change"}}, "known_limit": "Against measurements of liquid metals on crystals with a gap, this method's works of separation did worse than predicting no change. They are those of ideal, clean faces, and can be many times the measured ones, above all on diamond, SiC and nitrides.", "warnings": ["Nothing tests how far the two crystals would react in time, or whether this interface could be grown. Other faces, endings or oxygen contents can give very different values."], "caution": "Some of these results are doubtful; see the notes after them.", "substrate": {"formula": "ZnO", "space_group": "P6_3mc", "lattice_lengths_A": [3.232, 3.232, 5.202], "face": "(10-10)", "cells_in_the_ending": 1, "outer_planes_before_relaxing": "ZnO, ZnO at 0.9 Å, ZnO at 2.8 Å", "on_the_relaxed_bare_face": "each element's outermost atom lies at a depth of 0.0 Å for O and 0.3 Å for Zn", "hse06_gap_eV": 2.52, "r2scan_rvv10_gap_without_spin_orbit_coupling_eV": 1.19, "spin_orbit_coupling_included": true, "bare_ionisation_energy_eV": 7.07, "bare_electron_affinity_eV": 4.55}, "film": {"formula": "LiPd", "space_group": "P-6m2", "lattice_lengths_A": [2.76, 2.76, 4.127], "face": "(10-11)", "cells_in_the_ending": 1, "outer_planes_before_relaxing": "Li, Pd at 0.3 Å, Li at 2.1 Å, Pd at 2.4 Å", "on_the_relaxed_bare_face": "each element's outermost atom lies at a depth of 0.0 Å for Li and 0.6 Å for Pd", "note": "The lattice lengths are the unstrained crystal's, and the bare levels the strained film's.", "bare_work_function_eV": 3.7}, "fit": "4 cells of LiPd(10-11) on 3 of ZnO(10-10), with [1-10-1] along [1-21-3], in 50.4 Å² and 144 atoms; the film is strained by −1.0% and −3.3% in the plane and +2.1% along its normal", "values": {"electron_barrier_eV": -0.02, "hole_barrier_eV": 2.54, "work_of_separation_J_per_m2": 1.65, "shortest_distance_across_A": 1.86, "interface_dipole_eV": -0.83}, "standard_errors": {"electron_barrier_eV": 0.2, "hole_barrier_eV": 0.2, "interface_dipole_eV": 0.2}, "definitions": {"electron_barrier_eV": "The substrate's conduction edge less the Fermi level.", "hole_barrier_eV": "The Fermi level less the substrate's valence edge.", "work_of_separation_J_per_m2": "The energy to part the interface into two relaxed slabs, with the film still strained.", "shortest_distance_across_A": "The shortest distance between an atom of the substrate and one of the film.", "interface_dipole_eV": "How far joining raises the film's levels against the substrate's, from where a common vacuum level puts them.", "standard_errors": "Rough allowances for tied endings, a field in a slab, charge in r²SCAN's bands or a semimetal's gap on the k-mesh. They aren't statistical, and leave out the method's own error."}, "search": ["the learned potential PET-MAD, with D3's dispersion, relaxed 32 placings, and has a work of separation of 1.93 J/m² for this one", "ZnO ends, before relaxing and in one cell of its face, in ZnO, ZnO at 0.9 Å, ZnO at 2.8 Å", "LiPd ends, before relaxing and in one cell of its face, in Li, Pd at 0.3 Å, Li at 2.1 Å, Pd at 2.4 Å"], "other_endings": [], "bonding": "shortest distance across 1.86 Å (Li–O, the film's atom first); contacts within 1.17 times their covalent radii and 0.7 Å of both atoms' shortest: Li–O 9.9 per nm² at 1.86–2.09 Å, Li–Zn 13.9 per nm² at 2.39–2.74 Å, Pd–Zn 9.9 per nm² at 2.51–2.76 Å", "structure": {"cell_A": [[3.232, 5.202, 0.0], [-6.464, 5.202, 0.0], [0.0, 0.0, 46.08]], "symbols": "Zn O Zn O Zn O Zn O Zn O Zn O Zn O Zn O Zn O Zn O Zn O Zn O Zn O Zn O Zn O Zn O Zn O Zn O Zn O Zn O Zn O Zn O Zn O Zn O Zn O Zn O Zn O Zn O Zn O Zn O Zn O Zn O Zn O Zn O Zn O Zn O Zn O Zn O Zn O Zn O Zn O Zn O Zn O Zn O Zn O Zn O Zn O Zn O Pd Li Pd Li Pd Li Pd Li Pd Li Pd Li Pd Li Pd Li Pd Li Pd Li Pd Li Pd Li Pd Li Pd Li Pd Li Pd Li Pd Li Pd Li Pd Li Pd Li Pd Li Pd Li Pd Li Pd Li", "substrate_atoms": 96, "positions_from_the_learned_potential_A": [[-1.62, 5.03, 6.91], [-1.62, 8.42, 6.59], [-3.23, 2.61, 7.39], [-0.01, 5.85, 7.51], [-0.0, 5.19, 9.42], [-3.23, 3.23, 9.34], [-1.62, 7.83, 10.26], [-1.62, 5.85, 10.29], [-1.62, 5.2, 12.15], [-1.62, 8.43, 12.15], [-3.23, 2.6, 13.08], [-0.0, 5.83, 13.08], [-0.0, 5.2, 14.95], [-3.23, 3.23, 14.95], [-1.62, 7.8, 15.88], [-1.62, 5.83, 15.88], [-1.62, 5.2, 17.75], [-1.62, 8.43, 17.75], [-3.23, 2.6, 18.68], [-0.0, 5.83, 18.68], [-0.0, 5.2, 20.54], [-3.23, 3.23, 20.54], [-1.62, 7.8, 21.48], [-1.62, 5.83, 21.48], [-1.63, 5.17, 23.31], [-1.6, 8.44, 23.33], [-3.25, 7.77, 24.12], [-3.24, 5.8, 24.26], [0.08, 5.07, 25.93], [-3.33, 3.19, 26.13], [-1.77, 7.58, 26.74], [-1.52, 5.69, 26.9], [-4.86, 5.03, 6.91], [1.61, 3.22, 6.59], [-3.23, 7.81, 7.39], [-3.24, 5.85, 7.51], [-3.23, 5.19, 9.42], [-3.23, 8.44, 9.34], [1.62, 2.62, 10.26], [-4.85, 5.85, 10.29], [-4.85, 5.2, 12.15], [1.62, 3.23, 12.15], [-3.23, 7.8, 13.08], [-3.23, 5.83, 13.08], [-3.23, 5.2, 14.95], [-3.23, 8.43, 14.95], [1.62, 2.6, 15.88], [-4.85, 5.83, 15.88], [-4.85, 5.2, 17.75], [1.62, 3.23, 17.75], [-3.23, 7.8, 18.68], [-3.23, 5.83, 18.68], [-3.23, 5.2, 20.54], [-3.23, 8.43, 20.54], [1.62, 2.6, 21.48], [-4.85, 5.83, 21.48], [-4.89, 5.21, 23.35], [1.57, 3.23, 23.35], [0.03, 2.58, 24.37], [-0.01, 0.62, 24.38], [-3.25, 5.16, 26.11], [-3.25, 8.47, 25.94], [-4.5, 7.69, 27.2], [-4.84, 5.69, 27.17], [1.61, 5.03, 6.91], [-1.62, 3.22, 6.59], [-0.0, 2.61, 7.39], [-0.01, 0.64, 7.51], [-3.23, 10.4, 9.42], [-0.0, 3.23, 9.34], [-1.62, 2.62, 10.26], [1.61, 5.85, 10.29], [1.62, 5.2, 12.15], [-1.62, 3.23, 12.15], [-0.0, 2.6, 13.08], [-0.0, 0.63, 13.08], [-0.0, 0.0, 14.95], [-0.0, 3.23, 14.95], [-1.62, 2.6, 15.88], [1.62, 5.83, 15.88], [1.62, 5.2, 17.75], [-1.62, 3.23, 17.75], [-0.0, 2.6, 18.68], [-0.0, 0.63, 18.68], [-0.0, 0.0, 20.54], [-0.0, 3.23, 20.54], [-1.62, 2.6, 21.48], [1.62, 5.83, 21.48], [1.68, 5.21, 23.32], [-1.57, 3.2, 23.4], [0.01, 7.79, 24.22], [0.01, 5.82, 24.18], [3.14, 5.23, 26.29], [0.12, 3.13, 26.36], [-1.7, 2.66, 27.09], [1.43, 5.83, 27.13], [-0.86, 4.56, 39.48], [-3.23, 3.9, 39.49], [-2.44, 5.51, 37.48], [-4.8, 4.85, 37.22], [-3.16, 3.88, 35.4], [-1.51, 5.81, 35.1], [-4.68, 4.85, 33.33], [-2.24, 4.16, 32.97], [-1.34, 5.85, 31.25], [-3.75, 5.15, 30.92], [-1.99, 4.25, 29.19], [-0.3, 6.18, 28.32], [-0.05, 1.96, 39.48], [0.81, 6.5, 39.49], [-1.63, 2.91, 37.48], [-0.76, 7.45, 37.22], [0.88, 6.49, 35.4], [-0.7, 3.21, 35.1], [-0.65, 7.46, 33.31], [-1.47, 1.57, 32.95], [-0.57, 3.21, 31.25], [-3.05, 2.56, 30.74], [-1.24, 1.59, 29.3], [0.28, 3.76, 28.35], [-2.47, 9.76, 39.48], [1.62, 3.9, 39.49], [2.41, 5.51, 37.48], [0.05, 4.85, 37.22], [1.69, 3.88, 35.4], [0.11, 0.6, 35.1], [0.16, 4.85, 33.33], [-3.86, 9.36, 32.99], [0.27, 0.6, 31.28], [1.03, 5.09, 30.88], [-3.75, 9.34, 29.16], [-5.4, 6.22, 28.87], [-1.67, 7.16, 39.48], [-4.03, 6.5, 39.49], [-3.24, 8.11, 37.48], [0.86, 2.25, 37.22], [-3.96, 6.49, 35.4], [-2.32, 8.41, 35.1], [0.97, 2.25, 33.32], [-3.05, 6.78, 32.98], [-2.17, 8.45, 31.22], [-4.6, 7.75, 30.85], [-2.74, 6.88, 29.15], [-4.37, 4.21, 28.38]], "relaxed_positions_A": [[-1.62, 5.03, 6.91], [-1.62, 8.42, 6.59], [-3.23, 2.61, 7.39], [-0.01, 5.85, 7.51], [-0.0, 5.19, 9.42], [-3.23, 3.23, 9.34], [-1.62, 7.83, 10.26], [-1.62, 5.85, 10.29], [-1.62, 5.2, 12.15], [-1.62, 8.43, 12.15], [-3.23, 2.6, 13.08], [0.0, 5.83, 13.08], [0.0, 5.2, 14.95], [-3.23, 3.23, 14.95], [-1.62, 7.8, 15.88], [-1.62, 5.83, 15.88], [-1.62, 5.2, 17.75], [-1.62, 8.43, 17.75], [-3.23, 2.6, 18.68], [0.0, 5.83, 18.68], [0.0, 5.2, 20.54], [-3.23, 3.23, 20.54], [-1.62, 7.8, 21.48], [-1.62, 5.83, 21.48], [-1.63, 5.16, 23.31], [-1.6, 8.44, 23.32], [-3.25, 7.78, 24.12], [-3.24, 5.81, 24.24], [0.09, 5.07, 25.92], [-3.32, 3.2, 26.13], [-1.77, 7.6, 26.77], [-1.51, 5.7, 26.87], [-4.86, 5.03, 6.91], [1.61, 3.22, 6.59], [-3.23, 7.81, 7.39], [-3.24, 5.85, 7.51], [-3.23, 5.19, 9.42], [-3.23, 8.44, 9.34], [1.62, 2.62, 10.26], [-4.85, 5.85, 10.29], [-4.85, 5.2, 12.15], [1.62, 3.23, 12.15], [-3.23, 7.8, 13.08], [-3.23, 5.83, 13.08], [-3.23, 5.2, 14.95], [-3.23, 8.43, 14.95], [1.62, 2.6, 15.88], [-4.85, 5.83, 15.88], [-4.85, 5.2, 17.75], [1.62, 3.23, 17.75], [-3.23, 7.8, 18.68], [-3.23, 5.83, 18.68], [-3.23, 5.2, 20.54], [-3.23, 8.43, 20.54], [1.62, 2.6, 21.48], [-4.85, 5.83, 21.48], [-4.89, 5.21, 23.36], [1.56, 3.23, 23.33], [0.03, 2.58, 24.4], [-0.0, 0.62, 24.36], [-3.24, 5.17, 26.1], [-3.24, 8.48, 25.93], [-4.44, 7.72, 27.25], [-4.82, 5.7, 27.17], [1.61, 5.03, 6.91], [-1.62, 3.22, 6.59], [-0.0, 2.61, 7.39], [-0.01, 0.64, 7.51], [-3.23, 10.4, 9.42], [-0.0, 3.23, 9.34], [-1.62, 2.62, 10.26], [1.61, 5.85, 10.29], [1.62, 5.2, 12.15], [-1.62, 3.23, 12.15], [0.0, 2.6, 13.08], [0.0, 0.63, 13.08], [0.0, 0.0, 14.95], [0.0, 3.23, 14.95], [-1.62, 2.6, 15.88], [1.62, 5.83, 15.88], [1.62, 5.2, 17.75], [-1.62, 3.23, 17.75], [0.0, 2.6, 18.68], [0.0, 0.63, 18.68], [0.0, 0.0, 20.54], [0.0, 3.23, 20.54], [-1.62, 2.6, 21.48], [1.62, 5.83, 21.48], [1.68, 5.21, 23.33], [-1.57, 3.2, 23.39], [0.01, 7.79, 24.24], [0.01, 5.82, 24.16], [3.15, 5.25, 26.29], [0.13, 3.14, 26.36], [-1.7, 2.69, 27.14], [1.44, 5.87, 27.07], [-0.92, 4.56, 39.6], [-3.29, 3.9, 39.61], [-2.49, 5.51, 37.59], [-4.86, 4.85, 37.34], [-3.21, 3.89, 35.51], [-1.57, 5.81, 35.22], [-4.72, 4.86, 33.43], [-2.29, 4.16, 33.06], [-1.35, 5.86, 31.35], [-3.75, 5.15, 30.98], [-1.94, 4.27, 29.25], [-0.25, 6.18, 28.26], [-0.11, 1.96, 39.6], [0.75, 6.5, 39.61], [-1.69, 2.91, 37.59], [-0.82, 7.45, 37.34], [0.83, 6.49, 35.51], [-0.76, 3.21, 35.22], [-0.69, 7.46, 33.42], [-1.51, 1.57, 33.03], [-0.59, 3.22, 31.35], [-3.08, 2.56, 30.73], [-1.21, 1.6, 29.36], [0.3, 3.78, 28.32], [-2.53, 9.76, 39.6], [1.56, 3.9, 39.61], [2.35, 5.51, 37.59], [-0.01, 4.85, 37.34], [1.63, 3.89, 35.51], [0.05, 0.61, 35.22], [0.11, 4.85, 33.42], [-3.91, 9.36, 33.08], [0.26, 0.61, 31.36], [1.0, 5.1, 30.9], [-3.73, 9.36, 29.22], [-5.35, 6.21, 28.88], [-1.72, 7.16, 39.6], [-4.09, 6.5, 39.61], [-3.3, 8.12, 37.59], [0.8, 2.25, 37.34], [-4.02, 6.49, 35.51], [-2.38, 8.41, 35.22], [0.92, 2.25, 33.42], [-3.09, 6.79, 33.08], [-2.18, 8.46, 31.33], [-4.62, 7.76, 30.88], [-2.68, 6.91, 29.21], [-4.31, 4.22, 28.36]], "largest_force_eV_per_A": 0.018}, "notes_on_the_results": {"warnings": ["The Fermi level has reached r²SCAN's own conduction band, whose carriers hold it back, so the barriers are less sure. The edges are read just behind the relaxed atoms.", "A negative barrier's size isn't reliable, since the edges were corrected after the charge had settled, and the k-mesh misses the band's extremum. It means that there is little or no barrier, and that the other is about the gap."]}, "run_times": ["structure search with the learned potential PET-MAD and D3 (144 atoms): 276 s on 16 vCPUs (AMD EPYC).", "r²SCAN+rVV10 potentials and edges of a bulk crystal in our DFT code (4 atoms): 4 s on 16 vCPUs (AMD EPYC).", "HSE06 band edges of a bulk crystal in our DFT code (4 atoms): 13 s on 16 vCPUs (Intel Xeon).", "r²SCAN+rVV10 relaxation of a slab in our DFT code, 3 runs (48 to 144 atoms): 32 to 362 s each on 16 vCPUs (AMD EPYC).", "r²SCAN+rVV10 single point of a slab in our DFT code, 3 runs (48 to 144 atoms): 119 to 425 s each on 16 vCPUs (AMD EPYC, Intel Xeon)."]}